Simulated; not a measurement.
{"formula": "Fr2OsO3", "space_group": "P6_3/mmc", "property": "Bader charges", "method": {"name": "r²SCAN+rVV10, with Bader's analysis of the density", "program": "our DFT code", "known_error": "In our tests on over 100 crystals, our DFT code's and VASP's mean charges of an element differed by 0.01 e in the median, and by about 0.3 e at most, in perchlorates, where our DFT code's match a calculation with all the electrons."}, "notes": ["A Bader charge is not an oxidation state: in a salt it's usually smaller, and in an alloy it also counts how the atoms share the space.", "Our own script averages the atoms' charges, and gives any maximum of the density on a bond between two like atoms of a non-metal or metalloid to those atoms.", "The values leave out spin–orbit coupling.", "The remaining notes are on the crystal's structure and ground state.", "Nearly all the compounds of Fr from which the hull is built are copies of like elements' compounds, so a missing competing phase is likelier than usual.", "Without a U, the gap in r²SCAN+rVV10 of a compound with moments on an open d shell can be several times too narrow.", "With spin–orbit coupling a gap in r²SCAN+rVV10 is usually too narrow, so it needn't be nearer the real one than the gap without.", "The magnetic orders were compared without spin–orbit coupling, which is strong on Os, and can change which is lowest.", "r²SCAN+rVV10 can choose the wrong magnetic order, or give one to a crystal that really has none."], "structure": {"cell": {"a": 6.882, "c": 8.35}, "sites": [["Fr", "2a", 0, 0, 0], ["Fr", "2c", "1/3", "2/3", 0.25], ["Os", "2d", "1/3", "2/3", 0.75], ["O", "6h", 0.8158, 0.6316, 0.25]], "relaxed_in": "r²SCAN+rVV10", "starting_structure": "a guess, made by putting other elements into another crystal's structure, with its cell estimated from like compounds, by learned potentials and a fit to DFT's volumes"}, "values": {"mean_charges_e": {"Fr": 0.88, "Os": 1.44, "O": -1.07}, "mean_basin_volumes_Å3": {"Fr": 42.9, "Os": 28.8, "O": 18.9}}, "ground_state": {"method": "r²SCAN+rVV10", "program": "our DFT code", "energy_above_hull_meV_per_atom": 50, "magnetic_order": "antiferromagnetic"}, "run_times": {"this_property": ["Our DFT code, r²SCAN+rVV10 single point with Bader charges (12 atoms, 180 k-points, spin-polarised): 63 s on 16 vCPUs (Intel Xeon)."]}}